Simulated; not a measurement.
{"formula": "LaPt3Ga5", "space_group": "Pnma", "property": "orbital make-up of the electronic states", "method": {"name": "r²SCAN, with Löwdin's projections of the states", "program": "our DFT code", "known_error": "In our tests on 61 crystals, our DFT code and VASP agreed within 0.05 eV on a centre and 1 point on a share nine times in ten, but another choice of orbitals often changes a share by 10 to 60% of itself, and typically moves a centre by 0.1 eV, or by 0.3 for an early metal's d and 0.7 for a metal's p."}, "notes": ["Our DFT code projects the states on free atoms' orbitals, made orthogonal by Löwdin's method, and our own script averages over energy, so counts and shares are approximate.", "A shell's centre is the mean energy of the middle 80% of its filled states, over all its element's atoms, and its marks are the means around their 10% and 90% points. Its count includes its share of the bonds, so a formally empty shell has one too.", "Energies are from the Fermi level, and states are counted down to −12 eV, or −17 for La 5d, Ga 4s and Ga 4p. A shell may have gaps between its marks, so its centre is a mean and needn't be a level. Weight in a distant band can pull a mark far out, and the centre too.", "Densities of states are of both spins, and are converged to about 5%, except beside narrow peaks and in dips. Those at the Fermi level are averaged over about 0.1 eV, so beside a steep edge they take in its tail.", "The rest of the states lies in shells that aren't named, such as most elements' outer s, or in no orbital, as between the atoms. Most metals' empty p shells aren't projected on, so their neighbours' counts and shares take in part of that weight.", "The d shell of La is wide enough to take in part of the neighbours' states, so its weight in the filled states and at the Fermi level can be too high.", "The f shell of La is empty in the free atom, so its count is mixed in from other states, and its weight in the filled states and at the Fermi level depends much on the projection.", "These states are calculated without spin–orbit coupling, which would split Pt 5d."], "structure": {"cell": {"a": 20.952, "b": 4.151, "c": 7.359}, "sites": [["La", "4c", 0.1417, 0.25, 0.1179], ["Pt", "4c", 0.2356, 0.25, 0.6156], ["Pt", "4c", 0.4151, 0.25, 0.9265], ["Pt", "4c", 0.4264, 0.25, 0.3349], ["Ga", "4c", 0.0176, 0.25, 0.3851], ["Ga", "4c", 0.116, 0.25, 0.6501], ["Ga", "4c", 0.293, 0.25, 0.9216], ["Ga", "4c", 0.2993, 0.25, 0.3161], ["Ga", "4c", 0.49, 0.25, 0.6298]], "relaxed_in": "r²SCAN", "starting_structure": "a guess, made by putting other elements into another crystal's structure, and relaxing or resizing it with learned potentials"}, "values": {"filled_shells": {"La 5d": {"electrons_per_atom": 2.1, "centre_eV": -2.86, "lower_mark_eV": -7.3, "upper_mark_eV": -0.4}, "La 4f": {"electrons_per_atom": 0.2, "centre_eV": -2.04, "lower_mark_eV": -5.1, "upper_mark_eV": -0.2}, "Pt 5d": {"electrons_per_atom": 8.9, "centre_eV": -3.93, "lower_mark_eV": -5.8, "upper_mark_eV": -2.3}, "Ga 4s": {"electrons_per_atom": 1.1, "centre_eV": -6.86, "lower_mark_eV": -10.0, "upper_mark_eV": -1.7}, "Ga 4p": {"electrons_per_atom": 2.1, "centre_eV": -3.99, "lower_mark_eV": -8.5, "upper_mark_eV": -0.7}}, "states_at_the_fermi_level_per_eV_per_atom": 0.34, "mean_states_per_eV_per_atom_in_ranges_from_the_fermi_level": {"−1.5 to 0 eV": 0.4, "−0.3 to 0 eV": 0.33, "0 to 0.3 eV": 0.33, "0 to 1.5 eV": 0.31}, "shares_at_the_fermi_level_percent": {"Ga 4p": 45, "Pt 5d": 18, "La 5d": 18, "Ga 4s": 8, "La 4f": 3, "the rest": 8}, "states_at_the_fermi_level_per_eV_per_atom_of_its_element": {"La 5d": 0.54, "La 4f": 0.1, "Pt 5d": 0.19, "Ga 4s": 0.051, "Ga 4p": 0.28}}, "ground_state": {"method": "r²SCAN", "program": "our DFT code", "energy_above_hull_meV_per_atom": 0, "magnetic_order": "none"}, "notes_on_the_results": {"notes": ["Within 1.5 eV of the Fermi level the density of states, per eV and atom and averaged over about 0.1 eV, is highest (0.47) at −1.05 eV. Within 1.5 eV of the Fermi level it is lowest (0.27) at +1.15 eV."]}, "run_times": {"this_property": ["Our DFT code, r²SCAN single point with density of states (36 atoms, 135 k-points, 576-point k-mesh for the density of states): 3.4 min on 16 vCPUs (AMD EPYC)."]}}